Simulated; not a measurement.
{"formula": "La2RuRh3Si4", "space_group": "P-4m2", "property": "pair of antisites", "of": {"defect": "Rh and Ru on each other's sites", "charge": 0}, "method": {"name": "r²SCAN supercell, relaxed in a fixed cell", "program": "dft", "known_error": "It wasn't checked against measurement; in our tests larger cells changed it by up to 0.52 eV, and may change it by more where the two atoms aren't neighbours or leave their sites."}, "notes": ["Two nearby atoms of unlike elements, from among La, Rh, Ru and Si, were exchanged in a supercell of 50 atoms that repeats every 9.3 Å, and all atoms were relaxed in the fixed cell.", "An element's sites are numbered in the order in which the structure lists them."], "structure": {"cell": {"a": 4.151, "c": 10.26}, "sites": [["La", "2g", 0, 0.5, 0.2472], ["Ru", "1a", 0, 0, 0], ["Rh", "1b", 0.5, 0.5, 0], ["Rh", "1c", 0.5, 0.5, 0.5], ["Rh", "1d", 0, 0, 0.5], ["Si", "2g", 0, 0.5, 0.6196], ["Si", "2g", 0, 0.5, 0.8858]], "relaxed_in": "r²SCAN", "starting_structure": "a guess, made by putting other elements into another crystal's structure, and relaxing or resizing it with learned potentials"}, "values": {"energy_to_exchange_two_nearby_atoms_eV": -0.18}, "ground_state": {"method": "r²SCAN", "program": "dft", "energy_above_hull_meV_per_atom": 0, "magnetic_order": "none"}, "notes_on_the_results": {"notes": ["The cheapest pair that stays exchanged is Rh3–Ru (5.13 Å), whose exchange takes −0.18 eV. Since that is below zero, the crystal is lower with some atoms exchanged than in this order.", "The mean distance to the atoms that were nearest to each site goes from 2.41 to 2.38 Å with Ru on Rh3's site (4 Si) and from 2.38 to 2.42 Å with Rh on Ru's site (4 Si).", "A learned potential (PET-OMat) gave DFT its first guesses, and found no other low minimum by pushing the atoms around this pair, leaving aside any in which it goes back. Also relaxed: Rh2–Ru (5.91 Å), 0.03 eV higher; Rh1–Ru (2.94 Å), 0.21 eV higher; La–Rh2 (5.32 Å), 5.65 eV higher; La–Rh3 (5.32 Å), 5.90 eV higher; La–Ru (5.29 Å), 6.62 eV higher; La–Rh1 (5.29 Å), 6.76 eV higher. Part of that comparison is only on the relaxation's coarser k-points. La–Rh2 (3.32 Å), La–Rh3 (3.32 Å), La–Ru (3.28 Å), La–Rh1 (3.28 Å) and La–Si2 (3.24 Å) don't count, since on relaxing one of the two atoms goes back to its own site. Further pairs were relaxed only with that potential, which puts Rh2–Si1 (2.41 Å), Rh3–Si1 (2.41 Å), Rh1–Si2 (2.38 Å) and 7 more higher, though it can misrank them."]}, "run_times": {"this_property": ["The learned potential PET-OMat, relaxations of a supercell with an antisite pair, 2 runs (50 atoms): 44 s (18 defect positions) and 55 s (4 defect positions) on 16 vCPUs.", "r²SCAN relaxation in a fixed cell, 16 runs (50 atoms, 18 k-points): from 23 s (4 steps) to 2.9 min (9 steps) on 16 vCPUs, summing to 25 min.", "r²SCAN single point, 32 runs: from 42 s (10 atoms, 1,000 k-points) to 4.8 min (50 atoms, 200 k-points) on 16 vCPUs, summing to 61 min.", "r²SCAN single point (10 atoms, 90 k-points): 19 s on 4 vCPUs (Intel Xeon).", "Together these used 23 vCPU-hours.", "Its runs, timed or not, include those on the perfect crystal."]}}